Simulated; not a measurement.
{"reaction": "AlF3 + SiH2 → Al(SiH2F)F2", "what": "Insertion in the gas: SiH2 inserts into the Al–F bond.", "about": "One reaction of two uncharged molecules in the gas. The first is a precursor for atomic layer or chemical vapour deposition, a fragment of one or the product of its earlier exchanges, and the other a co-reactant, etchant, by-product or radical that it may meet. Such reactions run where doses overlap, and are only analogues of those on a surface. The reaction was listed by rule, so the same pair may react faster in another way, and its molecules may never have been made. Each is taken as a monomer, though some, such as BH3 and many of Al's, dimerise. Formulas show which atoms are joined, and no multiple bonds.", "method": {"program": "PySCF 2.15.1, in Gaussian basis sets with density fitting. Elements beyond Kr have scalar-relativistic core potentials, and lighter ones no relativity.", "search": "The learned potential OrbMol-v2 searched each molecule's shapes, conformers and spins. It sought the path from random guesses with the bonds half made, and by drawing the free molecules together, and followed each saddle down on both sides. Isomers of one complex are taken to interconvert freely.", "structures": "The lowest few forms of each molecule and the lowest path's saddles were relaxed in ωB97X-D3(BJ), in def2-TZVP with def2-SVP on C and H. So were that path's intermediates, and the reactants' complex and the deepest one where the potential binds them by over 34 kJ/mol, in one whole spin. That functional also gave the harmonic vibrations (by finite differences), the dipoles, the Mayer bond orders and the Hirshfeld charges, whose free atoms are spherical, spin-restricted Hartree–Fock ones.", "energies": "Single points on those structures in def2-TZVPD, with no counterpoise correction. ωB97M-V is the main method, and each molecule has the spin that is lowest in it. Open shells are unrestricted, and so is a singlet saddle, pair's complex or molecule with a partly filled d shell, where ωB97X-D3(BJ) finds that lower. Those states were tested for stability only in that functional, from which the others start. The d⁰ molecules of Cr, Ru and Os were tested too, unless a doubt says otherwise, but are taken as open shells only where all four functionals prefer that by 8 kJ/mol or more, since exact exchange favours it. Other singlet molecules are restricted and untested. r²SCAN has no exact exchange, and usually puts barriers too low. Spin–orbit coupling is left out, but for the levels of free O, OH and halogen atoms, which are from separate first-order PBE0 runs in our DFT code.", "CCSD(T)": "On restricted Hartree–Fock orbitals with a frozen core, in def2-TZVPP, plus MP2's change on going to def2-QZVPP. It isn't extrapolated to a complete basis. Transition metals' outer s and p shells, and the d shells of Ga to Br and In to I, are correlated in these valence bases with no counterpoise correction, which overbinds their saddles and complexes (by up to 26 kJ/mol, or 39%, in a few tests in MP2).", "thermal_terms": "Ideal gases at 1 bar, of rigid rotors with unscaled harmonic vibrations, each in one conformer. The entropy of modes under about 100 cm⁻¹ is damped by Grimme's formula. All the methods share these terms.", "rates": "Transition-state theory from the free reactants over each saddle, with Eckart's tunnelling. That is in series with their meeting, as hard spheres 5 Å across, and with the products' parting, by detailed balance with such a meeting (or for a single product, with its falling apart at kT/h). They're forward rates, in the limit of high pressure, with any complex in a steady state. An error of 10 kJ/mol changes one eightfold at 300 °C. The shared entropies' error can be tenfold too, and isn't in the spread."}, "known_errors": ["Against measurements on small molecules, ωB97M-V missed three of our five marks. Its reaction enthalpies are off by 7 kJ/mol on average (8%) in 27 cases with no transition metal, which passed, and by 20 (24%) in 14 with one, which missed. Its 16 rates of abstraction are off threefold on average, which passed. Its 12 other rates are off twentyfold, and their changes between like cases by 106%, which missed. The worst are its only two of transition metals: Ti(NMe2)4 with NH3 is ten million times too slow, for no known reason, and Fe(CO)4 with H2, which changes spin, 20,000 times too fast. Its 20 activation energies are off by 7 kJ/mol (42%), which missed. In that order CCSD(T), which lacks that Ti case, is off by 6%, 16%, elevenfold, eightfold and 21%. Four more cases have no calculated rate. Nearly all the rates are of silanes and germanes, and none is of Mo, W, Ru, Rh or Ir, nor of an exchange between centres, a silylation, an addition to an oxo or a transfer of O.", "In 47 random cases with a rate, most of them small, a separate search from other random starts gave one over ten times higher in 1 (2%), by 300,000 times, and over ten times lower in 2.", "DFT refines only the potential's lowest saddle for a stage, unless that fails. "], "molecules": {"AlF3": {"spin": "singlet", "reacting_bonds": ["Al–F 1.64 Å, order 1.15"], "charges_e": ["Al +0.86"], "dipole_D": 0.0, "symmetry_number": 6}, "SiH2": {"spin": "singlet", "dipole_D": 0.27, "symmetry_number": 2}, "Al(SiH2F)F2": {"spin": "singlet", "reacting_bonds": ["Al–Si 2.43 Å, order 0.95", "Si–F 1.61 Å, order 1.06"], "charges_e": ["Al +0.63", "Si +0.29"], "dipole_D": 1.57, "symmetry_number": 1}}, "the_parted_bond_in_the_product": "Al–F 3.33 Å, order 0.02", "reaction_enthalpy_at_298_K_kJ_mol": {"ωB97M-V": -168.8, "PW6B95-D3(BJ)": -183.9, "PBE0-D3(BJ)": -195.9, "r²SCAN-D4": -195.6, "CCSD(T)": -168.1, "range": "27.8 kJ/mol, 15% of their mean size", "signs": "agree"}, "of_which_zero_point_kJ_mol": 15.8, "reaction_entropy_at_298_K_J_mol_K": -130.4, "ωB97M-V_reaction_free_energy_at_1_bar_kJ_mol": {"100 °C": -119.6, "200 °C": -105.8, "300 °C": -91.9, "400 °C": -78.2}, "paths": [{"whole_spin": "singlet", "tries": 64, "path": "The lowest found. A lower one may exist.", "stages": [{"no_barrier": "On the potential the free reactants can fall together into an intermediate with both the old and the new bonds with no barrier. ωB97X-D3(BJ) single points at 25 places on that approach, from +0 to -171 kJ/mol over those molecules in their lowest spins, show none over 4 kJ/mol, though one between two of them wouldn't show, and that functional and basis tend to bind more than ωB97M-V does."}, {"saddle_between": "an intermediate with both the old and the new bonds and the product, by descents in DFT", "imaginary_mode_cm-1": "104i", "enthalpy_over_the_free_reactants_at_298_K_kJ_mol": {"ωB97M-V": -130.7, "PW6B95-D3(BJ)": -144.5, "PBE0-D3(BJ)": -151.0, "r²SCAN-D4": -156.6, "CCSD(T)": -124.4, "range": "32.2 kJ/mol, 23% of their mean size", "signs": "agree"}, "of_which_zero_point_kJ_mol": 13.8, "entropy_at_298_K_J_mol_K": -149.8, "parting": ["Al–F 2.08 Å, order 0.33"], "forming": ["Al–Si 2.33 Å, order 0.91", "Si–F 1.74 Å, order 0.72"], "charge_on_the_first_reactants_atoms_e": -0.16, "structure_Å": "Al 0.00 0.00 0.00; F 0.75 -1.41 -0.41; F -1.49 -0.06 0.71; F 1.27 1.05 1.26; Si 1.12 2.03 -0.17; H 2.50 2.23 -0.68; H 0.61 3.35 0.28"}], "lowest_complexes_found": [{"what": "an intermediate with both the old and the new bonds", "enthalpy_over_the_free_reactants_at_298_K_kJ_mol": {"ωB97M-V": -129.2, "PW6B95-D3(BJ)": -143.0, "PBE0-D3(BJ)": -148.8, "r²SCAN-D4": -155.0, "range": "25.8 kJ/mol, 18% of their mean size", "signs": "agree"}, "entropy_at_298_K_J_mol_K": -137.8, "parting": ["Al–F 1.99 Å, order 0.40"], "forming": ["Al–Si 2.33 Å, order 0.88", "Si–F 1.77 Å, order 0.66"], "charge_on_the_first_reactants_atoms_e": -0.16}]}], "rates": {"°C": [100, 200, 300, 400], "log10_rate_constant_cm3_per_molecule_and_s": {"ωB97M-V": [-9.3, -9.3, -9.2, -9.2], "PW6B95-D3(BJ)": [-9.3, -9.3, -9.2, -9.2], "PBE0-D3(BJ)": [-9.3, -9.3, -9.2, -9.2], "r²SCAN-D4": [-9.3, -9.3, -9.2, -9.2], "CCSD(T)": [-9.3, -9.3, -9.2, -9.2], "range": [0.0, 0.0, 0.0, 0.0]}, "ωB97M-V_log10_chance_per_collision": [0.0, 0.0, 0.0, 0.0], "ωB97M-V_limited_at_300_°C_by": "the reactants' meeting, so this is only a ceiling, and the need to line up can make the real rate far lower", "ωB97M-V_tunnelling_factor_at_the_highest_saddle": [1.0, 1.0, 1.0, 1.0]}, "doubts": ["A single product has to lose its energy in collisions, so at a reactor's low pressure the rate can be far lower, or the product may fall apart in another way.", "Some of these results are doubtful; see the notes after them."], "notes_on_the_results": {"doubts": ["Its highest saddle lies below the free reactants in electronic energy, where transition-state theory overstates the rate."]}, "run_times": ["search over shapes, conformers and spins, with the learned potential OrbMol-v2, 3 runs (3 to 7 atoms): 13 to 21 s each on 4 vCPUs (AMD EPYC, Intel Xeon).", "ωB97X-D3(BJ) relaxations and vibrations, and single points in four functionals, in PySCF, 2 runs (3 to 4 atoms): 13 to 55 s each on 4 vCPUs (AMD EPYC).", "ωB97X-D3(BJ) relaxations and vibrations, and single points in four functionals, in PySCF (7 atoms): 156 s on 8 vCPUs (Intel Xeon).", "search for a reaction's path, with the learned potential OrbMol-v2 (7 atoms): 98 s on 16 vCPUs (AMD EPYC).", "ωB97X-D3(BJ) single points along a path, in PySCF (7 atoms): 84 s on 8 vCPUs (AMD EPYC).", "ωB97X-D3(BJ) saddle search and vibrations, and single points in four functionals, in PySCF (7 atoms): 327 s on 8 vCPUs (AMD EPYC).", "ωB97X-D3(BJ) relaxation of a complex, its vibrations, and single points in four functionals, in PySCF (7 atoms): 120 s on 8 vCPUs (AMD EPYC).", "CCSD(T) in a triple-zeta basis, and MP2 in that and a quadruple-zeta one, in PySCF, 2 runs (7 atoms): 169 to 208 s each on 8 vCPUs (AMD EPYC, Intel Xeon).", "CCSD(T) in a triple-zeta basis, and MP2 in that and a quadruple-zeta one, in PySCF, 2 runs (3 to 4 atoms): 7 to 43 s each on 4 vCPUs (AMD EPYC)."]}